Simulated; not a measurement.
{"formula": "Ca2SbAt", "space_group": "R-3m", "property": "band gap", "method": {"name": "HSE06, without phonons or spin–orbit coupling, but for the values that name the coupling", "program": "dft", "known_error": "We have no test against measurement on compounds of Po or At, and in our tests on 56 of Tl, Pb or Bi, HSE06 without spin–orbit coupling missed the measured gap by 0.5 eV on average, and was usually too wide."}, "notes": ["The change that spin–orbit coupling makes to the gap is from HSE06 made self-consistent with it.", "In our tests on 16 gaps under 4 eV, HSE06 with the coupling was 0.2 eV narrower than measured on average, and it can be 1 eV narrower in an ionic crystal.", "The remaining notes are on the crystal's structure and ground state.", "Nearly all the compounds of At from which the hull is built are copies of like elements' compounds, so a missing competing phase is likelier than usual.", "Spin–orbit coupling, left out unless a result names it, is strong in At. In our r²SCAN tests it raised four astatides' formation energies by 0.2 eV per At atom, lowered KAtF₄'s by as much, and narrowed the astatides' gaps by up to 0.9 eV."], "structure": {"cell": {"a": 4.635, "c": 22.824}, "sites": [["Ca", "6c", 0, 0, 0.2661], ["Sb", "3a", 0, 0, 0], ["At", "3b", 0, 0, 0.5]], "relaxed_in": "r²SCAN+rVV10", "starting_structure": "a guess, made by putting other elements into another crystal's structure, with its cell estimated from like compounds, by learned potentials and a fit to DFT's volumes"}, "values": {"band_gap_eV": 1.76, "gap_type": "direct", "valence_top_at": "Γ", "conduction_bottom_at": "Γ", "least_direct_gap_eV": 1.76, "band_gap_with_spin_orbit_eV": 1.51, "least_direct_gap_with_spin_orbit_eV": 1.51}, "ground_state": {"method": "r²SCAN+rVV10", "program": "dft", "energy_above_hull_meV_per_atom": 6, "band_gap_eV": 1.52, "band_gap_with_spin_orbit_eV": 1.3, "magnetic_order": "none"}, "run_times": {"this_property": ["HSE06 single point with band energies (4 atoms, 64 k-points, bands at 2 k-points): 16 s on 16 vCPUs (Intel Xeon).", "HSE06 single point (4 atoms, 36 k-points): 8 s on 16 vCPUs (Intel Xeon).", "HSE06+SOC single point (4 atoms, 36 k-points): 42 s on 16 vCPUs (Intel Xeon).", "Together these used 18 vCPU-minutes."]}}